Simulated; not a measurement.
{"material": "Pnnm Bi₂O₂S(110) on P-3m1 Ge₂Sb₂Te₅(0001)", "family": "junctions of semiconductors and insulators", "design": {"substrate": "Ge2Sb2Te5", "film": "Bi2O2S", "fit": 1}, "method": "One abrupt interface between two stoichiometric slabs in vacuum, at 0 K, with the film strained to the substrate. Indices are on the axes of each space group's standard setting. Each crystal was relaxed beforehand in r²SCAN+rVV10 in VASP. The learned potential PET-MAD ranked its faces and endings, and with D3 chose the arrangement, and but for magnetic metals and some other magnets set the film's thinning and inner displacements and each slab's far face, which DFT holds as they are. r²SCAN+rVV10 in our DFT code (PAW, 480 eV, dipole correction) relaxed up to 6 Å on each side of the interface, and the same atoms of each slab alone, for up to three pairs of endings. The values are those of the pair with the highest work of separation less the cost of its two cuts, which is the potential's less what the bare slabs gain in DFT. Band edges are those of the unstrained bulk crystals in HSE06, plus any spin–orbit shift, lined up by the atoms' potentials in each slab's middle, and followed to the interface along any field there. The spin–orbit shifts of Ge₂Sb₂Te₅ and Bi₂O₂S are HSE06's own, on that build. They're how far the whole zone's edges move, against the mean potential, when the coupling is turned on.", "check_against_measurements": {"summary": "The valence offsets were compared with published measurements on 103 pairs, whatever face was measured, and the conduction offsets on 40, many of them derived from measured gaps. They were 0.91 and 0.93 eV off (root mean square). Half of the valence offsets were within 0.38 eV, but 19 missed by over 1 eV, and the worst by 3.9 eV. Sorted afterwards, those with a face that is said to be made neutral by a partly filled plane, or with a warning of a field, did no better than predicting no change, and those with a gap of over 6 eV were about 1.2 eV off. The work and the dipole are unchecked. About a fifth of the library was added after this comparison: most of its magnets, ordered alloys and semimetals, every crystal of over 24 atoms, and those with Pr, Nd or a noble gas.", "properties": {"valence offset": {"bar": "missed, with a mean error in a change of 0.92 eV, against a bar of 0.35 and 1.76 for predicting no change", "least_change_taken_as_resolved": "0.95 eV"}, "conduction offset": {"bar": "missed, with a mean error in a change of 0.70 eV, against a bar of 0.35 and 1.42 for predicting no change", "least_change_taken_as_resolved": "0.95 eV"}}}, "warnings": ["Ge₂Sb₂Te₅ is a small ordered cell, which stands for a crystal whose mixed atoms are usually disordered. Its gap and band edges may differ from a random one's by a few tenths of an eV.", "Nothing tests how far the two crystals would react in time, or whether this interface could be grown. Other faces, endings or oxygen contents can give very different values."], "caution": "Some of these results are doubtful; see the notes after them.", "substrate": {"formula": "Ge2Sb2Te5", "space_group": "P-3m1", "lattice_lengths_A": [4.243, 4.243, 17.33], "face": "(0001)", "cells_in_the_ending": 1, "outer_planes_before_relaxing": "Te, Sb at 1.7 Å", "on_the_relaxed_bare_face": "each element's outermost atom lies at a depth of 0.0 Å for Te, 1.7 Å for Sb and 5.4 Å for Ge", "hse06_gap_eV": 0.3, "r2scan_rvv10_gap_without_spin_orbit_coupling_eV": 0.37, "spin_orbit_coupling_included": true, "bare_ionisation_energy_eV": 4.64, "bare_electron_affinity_eV": 4.34}, "film": {"formula": "Bi2O2S", "space_group": "Pnnm", "lattice_lengths_A": [3.871, 11.922, 3.836], "face": "(110)", "cells_in_the_ending": 1, "outer_planes_before_relaxing": "Bi, BiO at 0.5 Å, O at 0.9 Å, S₂ at 1.6 Å", "on_the_relaxed_bare_face": "each element's outermost atom lies at a depth of 0.0 Å for Bi, 0.1 Å for O and 1.2 Å for S", "note": "The lattice lengths are the unstrained crystal's, and the bare levels the strained film's.", "hse06_gap_eV": 1.23, "r2scan_rvv10_gap_without_spin_orbit_coupling_eV": 1.17, "spin_orbit_coupling_included": true, "bare_ionisation_energy_eV": 5.1, "bare_electron_affinity_eV": 3.87}, "fit": "2 cells of Bi₂O₂S(110) on 6 of Ge₂Sb₂Te₅(0001), with [001] along [1-100], in 93.6 Å² and 228 atoms; the film is strained by +1.6% and −4.2% in the plane and +1.6% along its normal", "values": {"valence_offset_eV": -0.48, "conduction_offset_eV": 0.44, "work_of_separation_J_per_m2": 0.29, "shortest_distance_across_A": 3.3, "interface_dipole_eV": -0.02, "alignment": "straddling (type I), with the lower conduction edge in Ge₂Sb₂Te₅ and the higher valence edge in Ge₂Sb₂Te₅"}, "standard_errors": {}, "definitions": {"valence_offset_eV": "The film's valence edge less the substrate's.", "conduction_offset_eV": "The film's conduction edge less the substrate's.", "work_of_separation_J_per_m2": "The energy to part the interface into two relaxed slabs, with the film still strained.", "shortest_distance_across_A": "The shortest distance between an atom of the substrate and one of the film.", "interface_dipole_eV": "How far joining raises the film's levels against the substrate's, from where a common vacuum level puts them."}, "search": ["the learned potential PET-MAD, with D3's dispersion, relaxed 32 placings, and has a work of separation of 0.31 J/m² for this one", "Ge₂Sb₂Te₅ ends, before relaxing and in one cell of its face, in Te, Sb at 1.7 Å", "Bi₂O₂S ends, before relaxing and in one cell of its face, in Bi, BiO at 0.5 Å, O at 0.9 Å, S₂ at 1.6 Å"], "other_endings": [], "bonding": "shortest distance across 3.30 Å (O–Te, the film's atom first); contacts within 1.17 times their covalent radii and 0.7 Å of both atoms' shortest: none", "structure": {"cell_A": [[0.0, 7.35, 0.0], [-12.73, 0.0, 0.0], [0.0, 0.0, 69.12]], "symbols": "Te Sb Te Ge Te Ge Te Sb Te Te Sb Te Ge Te Ge Te Sb Te Te Sb Te Ge Te Ge Te Sb Te Te Sb Te Ge Te Ge Te Sb Te Te Sb Te Ge Te Ge Te Sb Te Te Sb Te Ge Te Ge Te Sb Te Te Sb Te Ge Te Ge Te Sb Te Te Sb Te Ge Te Ge Te Sb Te Te Sb Te Ge Te Ge Te Sb Te Te Sb Te Ge Te Ge Te Sb Te Te Sb Te Ge Te Ge Te Sb Te Te Sb Te Ge Te Ge Te Sb Te Bi O Bi O S S O Bi O Bi Bi O Bi O S S O Bi O Bi Bi O Bi O S S O Bi O Bi Bi O Bi O S S O Bi O Bi Bi O Bi O S S O Bi O Bi Bi O Bi O S S O Bi O Bi Bi O Bi O S S O Bi O Bi Bi O Bi O S S O Bi O Bi Bi O Bi O S S O Bi O Bi Bi O Bi O S S O Bi O Bi Bi O Bi O S S O Bi O Bi Bi O Bi O S S O Bi O Bi", "substrate_atoms": 108, "positions_from_the_learned_potential_A": [[-6.36, 1.23, 6.67], [-8.48, 0.0, 8.37], [-8.48, 2.45, 10.39], [-6.36, 1.22, 12.05], [-8.49, -0.0, 13.77], [-8.49, 2.45, 15.48], [-6.36, 1.22, 17.14], [-8.49, -0.0, 19.17], [-8.49, 2.45, 20.88], [-6.36, 1.22, 23.99], [-8.49, -0.0, 25.69], [-8.49, 2.45, 27.72], [-6.36, 1.22, 29.38], [-8.49, -0.0, 31.1], [-8.49, 2.45, 32.81], [-6.36, 1.23, 34.48], [-8.47, 7.31, 36.48], [-8.5, 2.43, 38.18], [-8.48, 4.9, 6.67], [-10.6, 3.68, 8.37], [-10.61, 6.13, 10.39], [-8.49, 4.9, 12.05], [-10.61, 3.67, 13.77], [-10.61, 6.12, 15.48], [-8.49, 4.9, 17.14], [-10.61, 3.67, 19.17], [-10.61, 6.12, 20.88], [-8.49, 4.9, 23.99], [-10.61, 3.67, 25.69], [-10.61, 6.12, 27.72], [-8.49, 4.9, 29.38], [-10.61, 3.67, 31.1], [-10.61, 6.12, 32.81], [-8.49, 4.9, 34.49], [-10.62, 3.64, 36.48], [-10.59, 6.12, 38.14], [-2.12, 1.23, 6.67], [-4.24, 0.0, 8.37], [-4.24, 2.45, 10.39], [-2.12, 1.22, 12.05], [-4.24, -0.0, 13.77], [-4.24, 2.45, 15.48], [-2.12, 1.22, 17.14], [-4.24, -0.0, 19.17], [-4.24, 2.45, 20.88], [-2.12, 1.22, 23.99], [-4.24, -0.0, 25.69], [-4.24, 2.45, 27.72], [-2.12, 1.22, 29.38], [-4.24, -0.0, 31.1], [-4.24, 2.45, 32.81], [-2.12, 1.23, 34.5], [-4.27, 7.32, 36.49], [-4.27, 2.46, 38.16], [-4.24, 4.9, 6.67], [-6.36, 3.68, 8.37], [-6.36, 6.13, 10.39], [-4.24, 4.9, 12.05], [-6.36, 3.67, 13.77], [-6.36, 6.12, 15.48], [-4.24, 4.9, 17.14], [-6.36, 3.67, 19.17], [-6.36, 6.12, 20.88], [-4.24, 4.9, 23.99], [-6.36, 3.67, 25.69], [-6.36, 6.12, 27.72], [-4.24, 4.9, 29.38], [-6.36, 3.67, 31.1], [-6.36, 6.12, 32.81], [-4.26, 4.9, 34.49], [-6.37, 3.71, 36.49], [-6.37, 6.11, 38.24], [-10.6, 1.23, 6.67], [-12.72, 0.0, 8.37], [-12.73, 2.45, 10.39], [-10.61, 1.22, 12.05], [0.0, 0.0, 13.77], [0.0, 2.45, 15.48], [-10.61, 1.22, 17.14], [0.0, 0.0, 19.17], [0.0, 2.45, 20.88], [-10.61, 1.22, 23.99], [0.0, 0.0, 25.69], [0.0, 2.45, 27.72], [-10.61, 1.22, 29.38], [0.0, 0.0, 31.1], [0.0, 2.45, 32.81], [-10.61, 1.22, 34.49], [-0.01, 0.05, 36.48], [-0.02, 2.46, 38.23], [-12.73, 4.9, 6.67], [-2.12, 3.68, 8.37], [-2.12, 6.13, 10.39], [0.0, 4.9, 12.05], [-2.12, 3.67, 13.77], [-2.12, 6.12, 15.48], [0.0, 4.9, 17.14], [-2.12, 3.67, 19.17], [-2.12, 6.12, 20.88], [0.0, 4.9, 23.99], [-2.12, 3.67, 25.69], [-2.12, 6.12, 27.72], [0.0, 4.9, 29.38], [-2.12, 3.67, 31.1], [-2.12, 6.12, 32.81], [-12.73, 4.9, 34.49], [-2.09, 3.66, 36.49], [-2.1, 6.14, 38.18], [-0.25, 0.31, 62.45], [-11.59, 2.14, 62.37], [-6.57, 2.15, 62.18], [-5.29, 0.31, 62.0], [-8.44, 0.3, 61.05], [-1.98, 2.14, 61.21], [-12.05, 0.31, 60.5], [-10.72, 2.14, 60.36], [-5.77, 2.14, 60.17], [-4.53, 0.31, 59.86], [-1.05, 0.31, 58.93], [-12.43, 2.14, 58.58], [-7.52, 2.14, 58.49], [-6.14, 0.3, 58.24], [-9.61, 0.3, 57.47], [-3.24, 2.14, 57.49], [-0.34, 0.3, 56.77], [-11.75, 2.15, 56.43], [-6.84, 2.14, 56.35], [-5.57, 0.31, 55.85], [-2.09, 0.31, 55.36], [-0.85, 2.14, 54.86], [-8.64, 2.14, 54.79], [-7.34, 0.3, 54.45], [-10.82, 0.3, 53.74], [-4.45, 2.14, 53.75], [-1.55, 0.3, 53.03], [-0.23, 2.15, 52.7], [-8.05, 2.14, 52.62], [-6.79, 0.31, 52.11], [-3.31, 0.31, 51.62], [-2.06, 2.14, 51.13], [-9.86, 2.14, 51.05], [-8.56, 0.3, 50.72], [-12.04, 0.3, 50.0], [-5.67, 2.14, 50.01], [-2.76, 0.3, 49.29], [-1.45, 2.15, 48.96], [-9.26, 2.14, 48.88], [-8.0, 0.31, 48.37], [-4.52, 0.31, 47.88], [-3.27, 2.14, 47.39], [-11.07, 2.14, 47.31], [-9.77, 0.3, 46.98], [-0.53, 0.3, 46.41], [-6.97, 2.13, 46.28], [-3.96, 0.3, 45.51], [-2.58, 2.14, 45.26], [-10.41, 2.14, 45.16], [-9.03, 0.31, 44.83], [-5.55, 0.3, 43.83], [-4.32, 2.13, 43.59], [-12.05, 2.14, 43.36], [-10.76, 0.31, 43.24], [-1.65, 0.28, 42.71], [-8.09, 2.15, 42.54], [-4.79, 0.3, 41.73], [-3.47, 2.13, 41.55], [-11.19, 2.15, 41.36], [-9.78, 0.32, 41.27], [-0.25, 3.99, 62.45], [-11.59, 5.82, 62.37], [-6.57, 5.82, 62.18], [-5.29, 3.98, 62.0], [-8.44, 3.98, 61.05], [-1.98, 5.82, 61.21], [-12.05, 3.98, 60.5], [-10.72, 5.82, 60.36], [-5.77, 5.82, 60.17], [-4.53, 3.98, 59.86], [-1.05, 3.99, 58.93], [-12.43, 5.82, 58.58], [-7.52, 5.82, 58.49], [-6.14, 3.98, 58.24], [-9.61, 3.98, 57.47], [-3.24, 5.81, 57.49], [-0.34, 3.98, 56.77], [-11.75, 5.82, 56.43], [-6.84, 5.81, 56.35], [-5.57, 3.98, 55.85], [-2.09, 3.98, 55.36], [-0.85, 5.82, 54.86], [-8.64, 5.81, 54.79], [-7.34, 3.98, 54.45], [-10.82, 3.98, 53.74], [-4.45, 5.81, 53.75], [-1.55, 3.98, 53.03], [-0.23, 5.82, 52.7], [-8.05, 5.81, 52.62], [-6.79, 3.98, 52.11], [-3.31, 3.98, 51.62], [-2.06, 5.82, 51.13], [-9.86, 5.81, 51.05], [-8.56, 3.98, 50.72], [-12.04, 3.98, 50.0], [-5.67, 5.81, 50.01], [-2.76, 3.98, 49.29], [-1.45, 5.82, 48.96], [-9.26, 5.81, 48.88], [-8.0, 3.98, 48.37], [-4.52, 3.98, 47.88], [-3.27, 5.82, 47.39], [-11.07, 5.81, 47.31], [-9.77, 3.98, 46.98], [-0.52, 3.97, 46.41], [-6.97, 5.81, 46.28], [-3.96, 3.97, 45.5], [-2.57, 5.81, 45.26], [-10.41, 5.82, 45.16], [-9.03, 3.98, 44.83], [-5.55, 3.97, 43.83], [-4.33, 5.81, 43.58], [-12.06, 5.82, 43.36], [-10.76, 3.98, 43.24], [-1.64, 3.98, 42.69], [-8.07, 5.82, 42.53], [-4.79, 3.96, 41.74], [-3.47, 5.81, 41.55], [-11.21, 5.83, 41.38], [-9.79, 4.0, 41.27]], "relaxed_positions_A": [[-6.36, 1.23, 6.67], [-8.48, 0.0, 8.37], [-8.48, 2.45, 10.39], [-6.36, 1.22, 12.05], [-8.49, 0.0, 13.77], [-8.49, 2.45, 15.48], [-6.36, 1.22, 17.14], [-8.49, 0.0, 19.17], [-8.49, 2.45, 20.88], [-6.36, 1.22, 23.99], [-8.49, 0.0, 25.69], [-8.49, 2.45, 27.72], [-6.36, 1.22, 29.38], [-8.49, 0.0, 31.1], [-8.49, 2.45, 32.81], [-6.35, 1.24, 34.49], [-8.48, 7.33, 36.5], [-8.48, 2.44, 38.2], [-8.48, 4.9, 6.67], [-10.6, 3.68, 8.37], [-10.61, 6.13, 10.39], [-8.49, 4.9, 12.05], [-10.61, 3.67, 13.77], [-10.61, 6.12, 15.48], [-8.49, 4.9, 17.14], [-10.61, 3.67, 19.17], [-10.61, 6.12, 20.88], [-8.49, 4.9, 23.99], [-10.61, 3.67, 25.69], [-10.61, 6.12, 27.72], [-8.49, 4.9, 29.38], [-10.61, 3.67, 31.1], [-10.61, 6.12, 32.81], [-8.5, 4.9, 34.49], [-10.62, 3.65, 36.5], [-10.6, 6.12, 38.16], [-2.12, 1.23, 6.67], [-4.24, 0.0, 8.37], [-4.24, 2.45, 10.39], [-2.12, 1.22, 12.05], [-4.24, 0.0, 13.77], [-4.24, 2.45, 15.48], [-2.12, 1.22, 17.14], [-4.24, 0.0, 19.17], [-4.24, 2.45, 20.88], [-2.12, 1.22, 23.99], [-4.24, 0.0, 25.69], [-4.24, 2.45, 27.72], [-2.12, 1.22, 29.38], [-4.24, 0.0, 31.1], [-4.24, 2.45, 32.81], [-2.12, 1.23, 34.51], [-4.26, 7.34, 36.52], [-4.27, 2.48, 38.17], [-4.24, 4.9, 6.67], [-6.36, 3.68, 8.37], [-6.36, 6.13, 10.39], [-4.24, 4.9, 12.05], [-6.36, 3.67, 13.77], [-6.36, 6.12, 15.48], [-4.24, 4.9, 17.14], [-6.36, 3.67, 19.17], [-6.36, 6.12, 20.88], [-4.24, 4.9, 23.99], [-6.36, 3.67, 25.69], [-6.36, 6.12, 27.72], [-4.24, 4.9, 29.38], [-6.36, 3.67, 31.1], [-6.36, 6.12, 32.81], [-4.25, 4.91, 34.5], [-6.37, 3.72, 36.49], [-6.37, 6.13, 38.27], [-10.6, 1.23, 6.67], [-12.72, 0.0, 8.37], [-12.73, 2.45, 10.39], [-10.61, 1.22, 12.05], [0.0, 0.0, 13.77], [0.0, 2.45, 15.48], [-10.61, 1.22, 17.14], [0.0, 0.0, 19.17], [0.0, 2.45, 20.88], [-10.61, 1.22, 23.99], [0.0, 0.0, 25.69], [0.0, 2.45, 27.72], [-10.61, 1.22, 29.38], [0.0, 0.0, 31.1], [0.0, 2.45, 32.81], [-10.6, 1.22, 34.49], [-0.01, 0.05, 36.48], [-0.01, 2.47, 38.27], [-12.73, 4.9, 6.67], [-2.12, 3.68, 8.37], [-2.12, 6.13, 10.39], [0.0, 4.9, 12.05], [-2.12, 3.67, 13.77], [-2.12, 6.12, 15.48], [0.0, 4.9, 17.14], [-2.12, 3.67, 19.17], [-2.12, 6.12, 20.88], [0.0, 4.9, 23.99], [-2.12, 3.67, 25.69], [-2.12, 6.12, 27.72], [0.0, 4.9, 29.38], [-2.12, 3.67, 31.1], [-2.12, 6.12, 32.81], [-12.73, 4.91, 34.5], [-2.08, 3.67, 36.52], [-2.09, 6.16, 38.21], [-0.23, 0.32, 62.48], [-11.57, 2.15, 62.39], [-6.55, 2.15, 62.21], [-5.27, 0.31, 62.02], [-8.42, 0.31, 61.08], [-1.96, 2.15, 61.23], [-12.04, 0.31, 60.53], [-10.71, 2.15, 60.39], [-5.75, 2.15, 60.2], [-4.51, 0.31, 59.88], [-1.04, 0.32, 58.95], [-12.42, 2.15, 58.6], [-7.5, 2.15, 58.51], [-6.12, 0.31, 58.27], [-9.59, 0.31, 57.5], [-3.22, 2.14, 57.51], [-0.32, 0.31, 56.79], [-11.73, 2.15, 56.46], [-6.82, 2.15, 56.38], [-5.56, 0.31, 55.87], [-2.08, 0.31, 55.38], [-0.83, 2.15, 54.89], [-8.63, 2.14, 54.81], [-7.33, 0.31, 54.48], [-10.8, 0.31, 53.76], [-4.44, 2.14, 53.77], [-1.53, 0.31, 53.06], [-0.22, 2.15, 52.72], [-8.03, 2.15, 52.64], [-6.77, 0.31, 52.13], [-3.29, 0.31, 51.65], [-2.04, 2.15, 51.15], [-9.84, 2.14, 51.07], [-8.54, 0.31, 50.74], [-12.02, 0.31, 50.02], [-5.65, 2.14, 50.03], [-2.75, 0.31, 49.32], [-1.43, 2.15, 48.98], [-9.25, 2.15, 48.9], [-7.99, 0.31, 48.4], [-4.5, 0.31, 47.91], [-3.26, 2.15, 47.41], [-11.05, 2.14, 47.33], [-9.75, 0.31, 47.0], [-0.52, 0.31, 46.4], [-7.0, 2.15, 46.25], [-3.95, 0.3, 45.51], [-2.56, 2.14, 45.3], [-10.4, 2.15, 45.18], [-9.02, 0.31, 44.86], [-5.52, 0.3, 43.83], [-4.31, 2.14, 43.58], [-12.05, 2.16, 43.37], [-10.76, 0.32, 43.24], [-1.66, 0.29, 42.66], [-8.11, 2.16, 42.49], [-4.79, 0.31, 41.73], [-3.46, 2.13, 41.56], [-11.22, 2.16, 41.36], [-9.79, 0.34, 41.29], [-0.23, 3.99, 62.48], [-11.57, 5.83, 62.39], [-6.55, 5.83, 62.21], [-5.27, 3.99, 62.02], [-8.42, 3.98, 61.08], [-1.96, 5.82, 61.23], [-12.04, 3.99, 60.53], [-10.71, 5.83, 60.39], [-5.75, 5.82, 60.2], [-4.51, 3.99, 59.88], [-1.04, 3.99, 58.95], [-12.42, 5.83, 58.6], [-7.5, 5.82, 58.51], [-6.12, 3.98, 58.27], [-9.59, 3.98, 57.5], [-3.22, 5.82, 57.51], [-0.32, 3.99, 56.79], [-11.73, 5.83, 56.46], [-6.82, 5.82, 56.38], [-5.56, 3.99, 55.87], [-2.08, 3.99, 55.38], [-0.83, 5.82, 54.89], [-8.63, 5.82, 54.81], [-7.33, 3.98, 54.48], [-10.8, 3.98, 53.76], [-4.44, 5.82, 53.77], [-1.53, 3.99, 53.06], [-0.22, 5.83, 52.72], [-8.03, 5.82, 52.64], [-6.77, 3.99, 52.13], [-3.29, 3.99, 51.65], [-2.04, 5.82, 51.15], [-9.84, 5.82, 51.07], [-8.54, 3.98, 50.74], [-12.02, 3.98, 50.02], [-5.65, 5.82, 50.03], [-2.75, 3.99, 49.32], [-1.43, 5.83, 48.98], [-9.25, 5.82, 48.9], [-7.99, 3.99, 48.4], [-4.5, 3.99, 47.91], [-3.26, 5.82, 47.41], [-11.05, 5.82, 47.33], [-9.75, 3.98, 47.0], [-0.52, 3.98, 46.4], [-7.0, 5.82, 46.25], [-3.95, 3.98, 45.51], [-2.56, 5.82, 45.29], [-10.4, 5.82, 45.18], [-9.03, 3.98, 44.86], [-5.52, 3.97, 43.84], [-4.32, 5.82, 43.57], [-12.05, 5.83, 43.38], [-10.76, 3.99, 43.24], [-1.65, 3.99, 42.65], [-8.1, 5.83, 42.47], [-4.79, 3.96, 41.74], [-3.49, 5.81, 41.54], [-11.23, 5.84, 41.39], [-9.81, 4.01, 41.28]], "largest_force_eV_per_A": 0.057}, "notes_on_the_results": {"warnings": ["Spin–orbit coupling may close or invert Ge₂Sb₂Te₅'s gap, so its edges may be out by a few tenths of an eV.", "The slab of Bi₂O₂S carries a field, by which its levels are put 0.13 eV lower at the interface than in its middle. The values are less sure for that.", "The comparison with measurements had no search of the whole zone, and took every spin–orbit shift from r²SCAN, so it doesn't test how the edges of Ge₂Sb₂Te₅ and Bi₂O₂S are found here."]}, "run_times": ["structure search with the learned potential PET-MAD and D3 (228 atoms): 374 s on 16 vCPUs (Intel Xeon).", "r²SCAN+rVV10 potentials and edges of a bulk crystal in our DFT code, 2 runs (9 to 10 atoms): 5 to 9 s each on 16 vCPUs (AMD EPYC).", "HSE06 band edges of a bulk crystal in our DFT code, 2 runs (9 to 10 atoms): 12 to 17 s each on 16 vCPUs (AMD EPYC).", "r²SCAN+rVV10 relaxation of a slab in our DFT code, 3 runs (108 to 228 atoms): 39 to 2,524 s each on 16 vCPUs (AMD EPYC, Intel Xeon).", "r²SCAN+rVV10 single point of a slab in our DFT code (228 atoms): 433 s on 60 vCPUs (Intel Xeon).", "r²SCAN+rVV10 single point of a slab in our DFT code, 2 runs (108 to 120 atoms): 80 to 129 s each on 16 vCPUs (AMD EPYC, Intel Xeon).", "HSE06 band edges of Ge₂Sb₂Te₅, at listed points and over the zone, in our DFT code (9 atoms): 21 s on 16 vCPUs (Intel Xeon).", "HSE06 band edges of Ge₂Sb₂Te₅ over the zone, without and with spin–orbit coupling, each started from r²SCAN, in our DFT code (9 atoms): 351 s on 16 vCPUs (Intel Xeon).", "HSE06 band edges of Bi₂O₂S, at listed points and over the zone, in our DFT code (10 atoms): 16 s on 16 vCPUs (AMD EPYC).", "HSE06 band edges of Bi₂O₂S over the zone, without and with spin–orbit coupling, each started from r²SCAN, in our DFT code (10 atoms): 203 s on 16 vCPUs (Intel Xeon)."]}